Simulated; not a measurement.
{"formula": "NiRh2Te4", "space_group": "Fd-3m", "property": "electric field gradients and quadrupole couplings", "method": {"name": "r²SCAN", "program": "dft", "known_error": "In our tests on 74 crystals, 83 quadrupole couplings of various elements lay typically 10% from the measured ones, and within 25% four times in five, though small ones can be far off."}, "notes": ["The gradients are for atoms at rest. Vzz is the tensor's principal value of largest size.", "Spin–orbit coupling is left out, which can move the gradients at and beside Te. In our tests it moved some heavy elements' by next to nothing, and Bi's in Bi₂Se₃ by over half."], "caution": "Some of these results are doubtful; see the notes after them.", "values": {"sites": {"Ni": {"Vzz_1e21_V_per_m2": 0.0}, "Rh": {"Vzz_1e21_V_per_m2": -2.74, "asymmetry": 0.0, "Vzz_axis": "along ⟨111⟩"}, "Te": {"Vzz_1e21_V_per_m2": -7.89, "asymmetry": 0.0}}}, "structure": {"origin_choice": 2, "cell": {"a": 10.85}, "sites": [["Ni", "8a", 0.125, 0.125, 0.125], ["Rh", "16d", 0.5, 0.5, 0.5], ["Te", "32e", 0.2555, 0.2555, 0.2555]], "relaxed_in": "r²SCAN", "starting_structure": "a guess, made by putting other elements into another crystal's structure, and relaxing or resizing it with learned potentials"}, "ground_state": {"method": "r²SCAN", "program": "dft", "energy_above_hull_meV_per_atom": 0, "magnetic_order": "none"}, "notes_on_the_results": {"notes": ["Among the atoms of Rh, Vzz lies along 4 different directions.", "By Löwdin's projections, Rh's d orbitals hold 8.38 electrons, and dxy + dx²−y² − (dxz + dyz)/2 − dz² is −0.13, with z along the axis of Vzz. These counts move charge from anions to cations, so they compare only between sites with like neighbours, and to about 0.03 electron. A positive imbalance makes Vzz more positive, but uneven p orbitals, which aren't counted, often outweigh it.", "At Te, a coarser mesh of k-points may change the gradient by up to a quarter, or by 0.04 × 10²¹ V/m² where it is small.", "The remaining notes are on the crystal's structure and ground state.", "Learned potentials relaxed some other structures of this formula and put them higher, and DFT didn't calculate them, so one may still be lower."]}, "run_times": {"this_property": ["r²SCAN single point with electric field gradients (14 atoms, 9×9×9 k-mesh): 9 s on 16 vCPUs (AMD EPYC).", "r²SCAN single point with electric field gradients (14 atoms, 7×7×7 k-mesh): 19 s on 4 vCPUs (AMD EPYC).", "r²SCAN single point (14 atoms, 7×7×7 k-mesh): 29 s on 4 vCPUs (AMD EPYC).", "Together these used 5.6 vCPU-minutes."]}}